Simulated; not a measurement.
{"material": "C2/c CaGa₄O₇(20-1) on C2/m Ga₄GeO₈(20-1)", "family": "junctions of semiconductors and insulators", "design": {"substrate": "Ga4GeO8", "film": "CaGa4O7", "fit": 1}, "method": "One abrupt interface between two stoichiometric slabs in vacuum, at 0 K, with the film strained to the substrate. Indices are on the axes of each space group's standard setting. Each crystal was relaxed beforehand in r²SCAN+rVV10 in VASP. The learned potential PET-MAD ranked its faces and endings, and with D3 chose the arrangement, and but for magnetic metals and some other magnets set the film's thinning and inner displacements and each slab's far face, which DFT holds as they are. r²SCAN+rVV10 in our DFT code (PAW, 480 eV, dipole correction) relaxed up to 6 Å on each side of the interface, and the same atoms of each slab alone, for up to three pairs of endings. The values are those of the pair with the highest work of separation less the cost of its two cuts, which is the potential's less what the bare slabs gain in DFT. That pair's bare film is then compared, by its shape, with a table, made once beforehand, of the substrates that this library's calculations relaxed for the same cut of its face. Here the most like of them lies clearly above the lowest in a cell that tiles this one, of those with no more paired anions. So the film is also started from that lowest slab, strained to fit, and relaxed and run in the same way as the search's. It ends 0.14 J/m² lower, so the work of separation, the film's bare levels and the dipole are that film's. The field that carries the film's band edges to the interface in the joined cell is still fitted with the search's own film. Band edges are those of the unstrained bulk crystals in HSE06, plus any spin–orbit shift, lined up by the atoms' potentials in each slab's middle, and followed to the interface along any field there. The spin–orbit shifts of Ga₄GeO₈ and CaGa₄O₇ are from r²SCAN in VASP.", "check_against_measurements": {"summary": "The valence offsets were compared with published measurements on 103 pairs, whatever face was measured, and the conduction offsets on 40, many of them derived from measured gaps. They were 0.91 and 0.93 eV off (root mean square). Half of the valence offsets were within 0.38 eV, but 19 missed by over 1 eV, and the worst by 3.9 eV. Sorted afterwards, those with a face that is said to be made neutral by a partly filled plane, or with a warning of a field, did no better than predicting no change, and those with a gap of over 6 eV were about 1.2 eV off. The work and the dipole are unchecked. About a fifth of the library was added after this comparison: most of its magnets, ordered alloys and semimetals, every crystal of over 24 atoms, and those with Pr, Nd or a noble gas.", "properties": {"valence offset": {"bar": "missed, with a mean error in a change of 0.92 eV, against a bar of 0.35 and 1.76 for predicting no change", "least_change_taken_as_resolved": "0.95 eV"}, "conduction offset": {"bar": "missed, with a mean error in a change of 0.70 eV, against a bar of 0.35 and 1.42 for predicting no change", "least_change_taken_as_resolved": "0.95 eV"}}}, "known_limit": "Our DFT code often warns that a k-mesh, which is shifted off Γ, lacks the crystal's symmetry. For 107 bulk crystals with that warning, the HSE06 gaps were within 0.1 eV of VASP's. Its effect on the slabs is untested.", "warnings": ["Nothing tests how far the two crystals would react in time, or whether this interface could be grown. Other faces, endings or oxygen contents can give very different values."], "caution": "Some of these results are doubtful; see the notes after them.", "substrate": {"formula": "Ga4GeO8", "space_group": "C2/m", "lattice_lengths_A": [12.183, 3.007, 9.402], "face": "(20-1)", "cells_in_the_ending": 1, "outer_planes_before_relaxing": "O, Ga at 1.0 Å, GaO₂ at 2.2 Å, O at 2.6 Å", "on_the_relaxed_bare_face": "each element's outermost atom lies at a depth of 0.0 Å for O, 0.9 Å for Ga and 3.1 Å for Ge", "hse06_gap_eV": 4.25, "r2scan_rvv10_gap_without_spin_orbit_coupling_eV": 3.02, "spin_orbit_coupling_included": true, "bare_ionisation_energy_eV": 10.05, "bare_electron_affinity_eV": 5.8}, "film": {"formula": "CaGa4O7", "space_group": "C2/c", "lattice_lengths_A": [13.099, 9.117, 5.619], "face": "(20-1)", "cells_in_the_ending": 1, "outer_planes_before_relaxing": "Ga₂, O₂ at 0.6 Å, CaO₂ at 1.1 Å, O₂ at 1.6 Å (the cut goes through a plane of Ga₄, and leaves it partly filled, with Ga₂)", "on_the_relaxed_bare_face": "each element's outermost atom lies at a depth of 0.0 Å for O, 0.4 Å for Ca and 0.4 Å for Ga", "note": "The lattice lengths are the unstrained crystal's, and the bare levels the strained film's.", "hse06_gap_eV": 4.48, "r2scan_rvv10_gap_without_spin_orbit_coupling_eV": 3.27, "spin_orbit_coupling_included": true, "bare_ionisation_energy_eV": 7.53, "bare_electron_affinity_eV": 3.05}, "fit": "1 cell of CaGa₄O₇(20-1) on 3 of Ga₄GeO₈(20-1), with [1-12] along [132], in 69.6 Å² and 213 atoms; the film is strained by +3.5% and −1.1% in the plane and −1.3% along its normal", "values": {"valence_offset_eV": 1.05, "conduction_offset_eV": 1.29, "work_of_separation_J_per_m2": 0.59, "shortest_distance_across_A": 1.94, "interface_dipole_eV": -1.47, "alignment": "staggered (type II), with the lower conduction edge in Ga₄GeO₈ and the higher valence edge in CaGa₄O₇"}, "standard_errors": {}, "definitions": {"valence_offset_eV": "The film's valence edge less the substrate's.", "conduction_offset_eV": "The film's conduction edge less the substrate's.", "work_of_separation_J_per_m2": "The energy to part the interface into two relaxed slabs, with the film still strained.", "shortest_distance_across_A": "The shortest distance between an atom of the substrate and one of the film.", "interface_dipole_eV": "How far joining raises the film's levels against the substrate's, from where a common vacuum level puts them."}, "search": ["the learned potential PET-MAD, with D3's dispersion, relaxed 32 placings, and has a work of separation of 0.72 J/m² for this one, against its own bare slabs", "Ga₄GeO₈ ends, before relaxing and in one cell of its face, in O, Ga at 1.0 Å, GaO₂ at 2.2 Å, O at 2.6 Å", "CaGa₄O₇ ends, before relaxing and in one cell of its face, in Ga₂, O₂ at 0.6 Å, CaO₂ at 1.1 Å, O₂ at 1.6 Å (the cut goes through a plane of Ga₄, and leaves it partly filled, with Ga₂)"], "other_endings": [], "bonding": "shortest distance across 1.94 Å (O–Ga, the film's atom first); contacts within 1.17 times their covalent radii and 0.7 Å of both atoms' shortest: O–Ga 2.9 per nm² at 1.94–1.98 Å, Ga–O 1.4 per nm² at 2.09 Å, Ca–O 2.9 per nm² at 2.19–2.62 Å", "structure": {"cell_A": [[-4.511, -7.718, 0.0], [4.511, -7.718, 0.0], [0.0, 0.0, 51.84]], "symbols": "O Ga O O Ga O Ge O Ga O O Ga O O Ga O O Ga O Ge O Ga O O Ga O O Ga O O Ga O Ge O Ga O O Ga O O Ga O O Ga O Ge O Ga O O Ga O O Ga O O Ga O Ge O Ga O O Ga O O Ga O O Ga O Ge O Ga O O Ga O O Ga O O Ga O Ge O Ga O O Ga O O Ga O O Ga O Ge O Ga O O Ga O O Ga O O Ga O Ge O Ga O O Ga O Ga Ga O O O Ca O O O O Ga Ga Ga Ga O O O Ca O O O O Ga Ga Ga Ga O O O Ca O O O O Ga Ga Ga Ga O O O Ca O O O O Ga Ga Ga Ga O O O Ca O O O O Ga Ga Ga Ga O O O Ca O O O O Ga Ga Ga Ga O O O Ca O O O O Ga Ga Ga Ga O O O Ca O O O O Ga Ga", "substrate_atoms": 117, "positions_from_the_learned_potential_A": [[-1.5, -6.62, 6.8], [0.0, -6.8, 7.68], [3.0, -8.34, 8.83], [-0.0, -5.35, 9.03], [-1.51, -4.06, 9.26], [-0.0, -2.87, 9.15], [-0.0, -1.13, 9.89], [-1.51, -7.18, 10.72], [-0.0, -6.05, 10.98], [-1.5, -4.61, 11.12], [3.01, -9.4, 11.05], [-1.5, -3.09, 12.23], [0.0, -6.18, 12.92], [0.0, -3.14, 13.25], [-1.5, -6.27, 13.95], [0.0, -0.1, 14.96], [-1.5, -4.78, 15.08], [0.0, -3.41, 15.18], [3.01, -9.98, 15.5], [3.01, -8.25, 16.12], [0.0, -6.53, 16.74], [-1.5, -5.38, 17.06], [0.0, -4.01, 17.16], [-0.0, -0.98, 17.28], [-0.0, -2.52, 18.29], [-1.5, -5.65, 18.99], [-1.5, -2.61, 19.32], [-0.0, -5.69, 19.99], [-0.01, -7.16, 21.08], [-0.05, -4.19, 21.11], [-1.5, -2.75, 21.24], [0.01, -1.65, 21.51], [-1.49, -7.65, 22.25], [-1.48, -5.93, 23.03], [0.01, -4.71, 22.98], [-1.55, -3.43, 23.23], [3.04, -8.2, 23.43], [2.91, -9.76, 24.59], [-0.12, -2.4, 25.5], [1.5, -6.62, 6.8], [3.01, -6.8, 7.68], [-3.01, -8.34, 8.83], [3.01, -5.35, 9.03], [1.5, -4.06, 9.26], [-1.51, -10.58, 9.15], [-1.51, -8.85, 9.89], [1.5, -7.18, 10.72], [3.0, -6.05, 10.98], [1.5, -4.61, 11.12], [-3.01, -9.4, 11.05], [1.5, -3.09, 12.23], [3.01, -6.18, 12.92], [-1.5, -10.86, 13.25], [1.5, -6.27, 13.95], [-1.5, -7.81, 14.96], [1.5, -4.78, 15.08], [-1.5, -11.13, 15.18], [-3.01, -9.98, 15.5], [-3.01, -8.25, 16.12], [3.01, -6.53, 16.74], [1.5, -5.38, 17.06], [-1.5, -11.73, 17.16], [-1.5, -8.69, 17.28], [-1.5, -10.24, 18.29], [1.5, -5.65, 18.99], [1.5, -2.61, 19.32], [3.01, -5.66, 20.03], [3.09, -7.12, 21.19], [-1.48, -11.93, 21.18], [1.52, -2.81, 21.33], [-1.5, -9.35, 21.56], [1.53, -7.66, 22.27], [1.48, -5.96, 22.92], [-1.59, -12.45, 23.33], [1.45, -3.48, 23.23], [-3.02, -8.18, 23.37], [-3.19, -9.23, 24.92], [-1.53, -9.75, 25.17], [-0.0, -14.33, 6.8], [-3.01, -6.8, 7.68], [-0.0, -8.34, 8.83], [-3.01, -5.35, 9.03], [-0.0, -11.78, 9.26], [1.5, -10.58, 9.15], [1.5, -8.85, 9.89], [-0.0, -14.9, 10.72], [-3.01, -6.05, 10.98], [0.0, -12.32, 11.12], [-0.0, -9.4, 11.05], [0.0, -10.81, 12.23], [-3.01, -6.18, 12.92], [1.5, -10.86, 13.25], [0.0, -13.99, 13.95], [1.5, -7.81, 14.96], [0.0, -12.5, 15.08], [1.5, -11.13, 15.18], [-0.0, -9.98, 15.5], [-0.0, -8.25, 16.12], [-3.01, -6.53, 16.74], [0.0, -13.1, 17.06], [1.5, -11.73, 17.16], [1.5, -8.69, 17.28], [1.5, -10.24, 18.29], [0.0, -13.36, 18.99], [0.0, -10.33, 19.32], [-3.01, -5.71, 19.98], [-3.02, -7.11, 21.17], [1.49, -11.92, 21.1], [-0.03, -10.53, 21.22], [1.49, -9.36, 21.55], [-4.49, -7.72, 22.32], [0.16, -13.72, 23.31], [1.55, -12.44, 22.95], [0.0, -11.2, 23.19], [0.01, -8.07, 23.34], [-0.03, -9.65, 24.24], [1.33, -9.7, 25.41], [0.26, -5.17, 44.02], [2.05, -11.86, 44.08], [-0.97, -4.46, 45.04], [1.11, -13.33, 43.7], [1.83, -10.26, 43.42], [-2.13, -7.81, 43.15], [0.24, -6.85, 43.38], [1.6, -4.62, 42.96], [0.73, -1.63, 42.63], [-1.12, -9.78, 42.6], [-2.67, -10.66, 42.11], [1.57, -6.46, 42.09], [0.58, -10.04, 42.12], [0.33, -13.41, 42.0], [3.34, -6.7, 41.82], [-2.83, -6.75, 41.33], [0.53, -11.72, 41.17], [3.73, -8.95, 41.09], [1.32, -8.65, 41.13], [0.54, -6.11, 40.56], [1.73, -3.42, 40.33], [-1.17, -3.46, 40.17], [0.33, -4.43, 39.74], [0.47, -7.78, 39.73], [1.66, -11.64, 39.67], [-2.69, -7.28, 39.61], [-1.2, -8.26, 39.24], [-4.09, -8.34, 39.1], [-2.88, -5.58, 38.81], [-1.54, -10.49, 38.55], [0.77, -10.47, 38.54], [1.65, -7.68, 38.29], [0.45, -4.93, 37.98], [-1.2, -12.74, 37.81], [1.83, -6.02, 37.4], [1.67, -9.34, 37.4], [0.48, -13.17, 37.33], [0.32, -1.06, 37.32], [-1.15, -2.06, 36.92], [-2.81, -9.87, 36.75], [-4.01, -7.12, 36.44], [-0.81, -4.31, 36.18], [1.38, -12.05, 36.19], [0.53, -9.22, 35.92], [1.68, -6.48, 35.63], [-1.17, -6.57, 35.46], [0.3, -7.55, 35.04], [0.5, -10.9, 35.05], [-2.86, -6.97, 34.96], [-2.66, -10.32, 34.97], [-1.18, -11.3, 34.56], [0.47, -3.68, 34.38], [-2.88, -8.65, 34.1], [2.97, -5.84, 33.84], [0.77, -13.54, 33.83], [1.65, -10.76, 33.58], [0.45, -8.01, 33.27], [3.31, -8.09, 33.09], [1.83, -9.09, 32.69], [1.67, -12.42, 32.68], [-4.03, -8.53, 32.62], [0.32, -4.14, 32.61], [-1.15, -5.14, 32.21], [1.7, -5.22, 32.03], [0.5, -2.47, 31.73], [-0.81, -7.39, 31.47], [-3.13, -7.4, 31.48], [0.52, -12.31, 31.24], [1.69, -9.51, 30.91], [-1.23, -9.68, 30.71], [0.31, -10.62, 30.41], [0.53, -13.95, 30.32], [-2.92, -10.09, 30.2], [1.81, -5.68, 30.27], [3.34, -6.64, 29.89], [0.48, -6.84, 29.76], [1.23, -4.07, 29.54], [2.9, -8.78, 28.96], [0.76, -1.34, 28.86], [-2.87, -6.19, 28.76], [0.53, -11.2, 28.72], [-1.33, -3.32, 28.15], [1.82, -12.23, 27.88], [-2.81, -7.84, 27.84], [0.36, -3.85, 27.82], [0.2, -7.14, 27.98], [-1.07, -8.39, 27.74], [1.97, -7.3, 27.35], [-0.02, -5.57, 26.98], [-0.55, -10.54, 26.96], [1.99, -3.89, 27.02], [-3.52, -7.65, 26.1], [1.06, -12.43, 26.19], [3.05, -5.53, 25.11], [0.28, -13.84, 25.37], [1.87, -5.66, 26.51]], "relaxed_positions_A": [[-1.5, -6.62, 6.8], [0.0, -6.8, 7.68], [3.0, -8.34, 8.83], [-0.0, -5.35, 9.03], [-1.51, -4.06, 9.26], [-0.0, -2.87, 9.15], [-0.0, -1.13, 9.89], [-1.51, -7.18, 10.72], [-0.0, -6.05, 10.98], [-1.5, -4.61, 11.12], [3.01, -9.4, 11.05], [-1.5, -3.09, 12.23], [0.0, -6.18, 12.92], [0.0, -3.14, 13.25], [-1.5, -6.27, 13.95], [0.0, -0.1, 14.96], [-1.5, -4.78, 15.08], [0.0, -3.41, 15.18], [3.01, -9.98, 15.5], [3.01, -8.25, 16.12], [0.0, -6.53, 16.74], [-1.5, -5.38, 17.06], [0.0, -4.01, 17.16], [0.0, -0.98, 17.28], [0.0, -2.52, 18.29], [-1.5, -5.65, 18.99], [-1.5, -2.61, 19.32], [-0.0, -5.7, 20.0], [-0.01, -7.18, 21.07], [-0.05, -4.2, 21.1], [-1.49, -2.75, 21.24], [0.02, -1.65, 21.5], [-1.49, -7.66, 22.26], [-1.48, -5.93, 23.01], [0.01, -4.72, 22.98], [-1.55, -3.43, 23.21], [3.04, -8.21, 23.41], [2.92, -9.76, 24.59], [-0.1, -2.42, 25.47], [1.5, -6.62, 6.8], [3.01, -6.8, 7.68], [-3.01, -8.34, 8.83], [3.01, -5.35, 9.03], [1.5, -4.06, 9.26], [-1.51, -10.58, 9.15], [-1.51, -8.85, 9.89], [1.5, -7.18, 10.72], [3.0, -6.05, 10.98], [1.5, -4.61, 11.12], [-3.01, -9.4, 11.05], [1.5, -3.09, 12.23], [3.01, -6.18, 12.92], [-1.5, -10.86, 13.25], [1.5, -6.27, 13.95], [-1.5, -7.81, 14.96], [1.5, -4.78, 15.08], [-1.5, -11.13, 15.18], [-3.01, -9.98, 15.5], [-3.01, -8.25, 16.12], [3.01, -6.53, 16.74], [1.5, -5.38, 17.06], [-1.5, -11.73, 17.16], [-1.5, -8.69, 17.28], [-1.5, -10.24, 18.29], [1.5, -5.65, 18.99], [1.5, -2.61, 19.32], [3.01, -5.67, 20.03], [3.09, -7.13, 21.18], [-1.48, -11.93, 21.17], [1.53, -2.81, 21.34], [-1.49, -9.36, 21.54], [1.53, -7.67, 22.26], [1.49, -5.96, 22.9], [-1.59, -12.46, 23.34], [1.45, -3.49, 23.22], [-3.01, -8.19, 23.36], [-3.18, -9.21, 24.94], [-1.52, -9.77, 25.15], [-0.0, -14.33, 6.8], [-3.01, -6.8, 7.68], [-0.0, -8.34, 8.83], [-3.01, -5.35, 9.03], [-0.0, -11.78, 9.26], [1.5, -10.58, 9.15], [1.5, -8.85, 9.89], [-0.0, -14.9, 10.72], [-3.01, -6.05, 10.98], [0.0, -12.32, 11.12], [-0.0, -9.4, 11.05], [0.0, -10.81, 12.23], [-3.01, -6.18, 12.92], [1.5, -10.86, 13.25], [0.0, -13.99, 13.95], [1.5, -7.81, 14.96], [0.0, -12.5, 15.08], [1.5, -11.13, 15.18], [0.0, -9.98, 15.5], [0.0, -8.25, 16.12], [-3.01, -6.53, 16.74], [0.0, -13.1, 17.06], [1.5, -11.73, 17.16], [1.5, -8.69, 17.28], [1.5, -10.24, 18.29], [0.0, -13.36, 18.99], [0.0, -10.33, 19.32], [-3.01, -5.72, 19.98], [-3.02, -7.12, 21.16], [1.49, -11.93, 21.1], [-0.03, -10.54, 21.23], [1.5, -9.37, 21.53], [-4.49, -7.73, 22.31], [0.16, -13.72, 23.29], [1.55, -12.44, 22.96], [0.01, -11.2, 23.18], [0.01, -8.08, 23.32], [-0.01, -9.65, 24.25], [1.34, -9.71, 25.41], [0.25, -5.16, 44.02], [2.04, -11.85, 44.08], [-0.98, -4.45, 45.03], [1.1, -13.32, 43.69], [1.82, -10.25, 43.41], [-2.13, -7.8, 43.14], [0.23, -6.84, 43.37], [1.6, -4.61, 42.95], [0.73, -1.62, 42.62], [-1.13, -9.77, 42.59], [-2.67, -10.65, 42.1], [1.56, -6.45, 42.08], [0.57, -10.03, 42.12], [0.33, -13.4, 42.0], [3.33, -6.69, 41.82], [-2.84, -6.74, 41.32], [0.52, -11.71, 41.16], [3.73, -8.94, 41.08], [1.32, -8.64, 41.12], [0.54, -6.1, 40.56], [1.73, -3.41, 40.32], [-1.18, -3.45, 40.17], [0.32, -4.42, 39.73], [0.46, -7.77, 39.72], [1.66, -11.63, 39.67], [-2.7, -7.27, 39.6], [-1.2, -8.25, 39.23], [-4.09, -8.33, 39.09], [-2.89, -5.57, 38.8], [-1.55, -10.48, 38.54], [0.77, -10.46, 38.53], [1.65, -7.67, 38.28], [0.44, -4.92, 37.97], [-1.21, -12.73, 37.8], [1.83, -6.01, 37.4], [1.66, -9.33, 37.39], [0.48, -13.16, 37.32], [0.31, -1.05, 37.32], [-1.16, -2.05, 36.91], [-2.81, -9.86, 36.74], [-4.01, -7.1, 36.43], [-0.82, -4.3, 36.17], [1.37, -12.04, 36.18], [0.52, -9.21, 35.91], [1.68, -6.47, 35.63], [-1.18, -6.56, 35.45], [0.3, -7.54, 35.03], [0.5, -10.89, 35.05], [-2.87, -6.96, 34.96], [-2.67, -10.31, 34.97], [-1.19, -11.29, 34.55], [0.46, -3.67, 34.38], [-2.89, -8.64, 34.09], [2.96, -5.83, 33.83], [0.77, -13.53, 33.82], [1.65, -10.75, 33.57], [0.44, -8.0, 33.26], [3.3, -8.08, 33.09], [1.83, -9.08, 32.69], [1.66, -12.41, 32.68], [-4.03, -8.52, 32.61], [0.31, -4.12, 32.6], [-1.16, -5.13, 32.2], [1.7, -5.21, 32.03], [0.5, -2.46, 31.72], [-0.82, -7.38, 31.46], [-3.14, -7.39, 31.47], [0.51, -12.3, 31.23], [1.68, -9.5, 30.9], [-1.23, -9.66, 30.69], [0.3, -10.62, 30.41], [0.52, -13.94, 30.32], [-2.93, -10.09, 30.2], [1.81, -5.68, 30.27], [3.34, -6.62, 29.86], [0.47, -6.83, 29.75], [1.25, -4.06, 29.51], [2.88, -8.78, 28.98], [0.75, -1.35, 28.85], [-2.88, -6.18, 28.75], [0.54, -11.17, 28.71], [-1.33, -3.3, 28.14], [1.82, -12.21, 27.87], [-2.82, -7.83, 27.85], [0.35, -3.84, 27.83], [0.19, -7.14, 27.98], [-1.09, -8.39, 27.72], [1.95, -7.31, 27.32], [-0.04, -5.56, 26.98], [-0.59, -10.54, 26.98], [1.97, -3.89, 26.98], [-3.53, -7.65, 26.1], [1.05, -12.44, 26.2], [3.04, -5.54, 25.11], [0.27, -13.84, 25.38], [1.85, -5.66, 26.5]], "largest_force_eV_per_A": 0.064}, "notes_on_the_results": {"warnings": ["CaGa₄O₇'s bare levels, and so the dipole, are those of its partly filled plane, and may be far from a real surface's. So may the line-up, where the crystals hardly bond.", "The joined cell has rearranged, moving an atom of O in CaGa₄O₇ by 1.3 Å, and another search could end elsewhere.", "Alone, the slab of CaGa₄O₇ has rearranged, moving an atom of Ga by 2.0 Å. Its bare levels are that slab's, and the work is measured against it.", "The joined cell is the search's own, and wasn't started again from the lower bare film, so it may not be the lowest. A lower one would have a higher work, and could have another line-up and dipole.", "The comparison with measurements had each search's own bare slabs and joined cell, so it doesn't test a work that is found this way."]}, "run_times": ["structure search with the learned potential PET-MAD and D3 (213 atoms): 1,043 s on 16 vCPUs (AMD EPYC).", "r²SCAN+rVV10 potentials and edges of a bulk crystal in our DFT code, 2 runs (13 to 24 atoms): 10 s each on 16 vCPUs (AMD EPYC, Intel Xeon).", "HSE06 band edges of a bulk crystal in our DFT code (13 atoms): 13 s on 16 vCPUs (Intel Xeon).", "HSE06 band edges of a bulk crystal in our DFT code (24 atoms): 11 s on 60 vCPUs (AMD EPYC).", "r²SCAN+rVV10 relaxation of a slab in our DFT code, 3 runs (96 to 213 atoms): 106 to 404 s each on 16 vCPUs (AMD EPYC, Intel Xeon).", "r²SCAN+rVV10 single point of a slab in our DFT code (213 atoms): 221 s on 60 vCPUs (AMD EPYC).", "r²SCAN+rVV10 single point of a slab in our DFT code, 2 runs (96 to 117 atoms): 69 to 99 s each on 16 vCPUs (AMD EPYC).", "r²SCAN+rVV10 relaxation of the film that starts from the table's slab in our DFT code (96 atoms): 90 s on 16 vCPUs (Intel Xeon).", "r²SCAN+rVV10 single point of the film that starts from the table's slab in our DFT code (96 atoms): 133 s on 16 vCPUs (Intel Xeon).", "HSE06 band edges of Ga₄GeO₈, at listed points and over the zone, in our DFT code (13 atoms): 13 s on 16 vCPUs (AMD EPYC).", "HSE06 band edges of CaGa₄O₇, at listed points and over the zone, in our DFT code (24 atoms): 21 s on 16 vCPUs (AMD EPYC)."]}